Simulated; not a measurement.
{"material": "a (001) superlattice of perovskite CaTiO₃ and CaZrO₃, with 1 and 1 planes of cations in turn, stress-free", "wanted": "its energy against competing phases", "series": ["a (001) superlattice of perovskite CaTiO₃ and another oxide, with 1 and 1 planes of cations in turn, stress-free: that oxide changes", "a (hkl) superlattice of perovskite CaTiO₃ and CaZrO₃, with 1 and 1 planes of cations in turn, stress-free: the layers' plane changes"], "method": "Plane-wave PAW DFT in VASP 6.6.1 (a patched build, r10 and r13), at 0 K and without spin, in a neutral periodic cell, Ca₈Ti₄Zr₄O₂₄. It has a cutoff of 600 eV, mostly the GW potentials, a correction for Pulay stress, and 8 k-points, moved a quarter of a step off Γ. The learned potential PET-MAD searched for distortions from 34 shaken starts, and PBEsol relaxed its lowest 3 minima and went on from the lowest. Each functional relaxed the atoms and the lattice itself, and went on downhill wherever a vibration at Γ was unstable, alone or with a strain, whose stiffness was taken from the learned potential. So only distortions with this cell's period were tried. PBEsol then relaxed the cell again from forms in which some or all of its oppositely polarised chains of octahedra were made parallel. None ended in another form of this phase that was clearly lower. Each other phase has its own search and relaxations, in a cell and on a k-mesh of its own. HSE06's energies are for the r²SCAN+rVV10 structures, as PBEsol's on a fine k-mesh plus the hybrid's change from it on a coarse one.", "definitions": "A formula unit is that of the undoped host, CaTiO₃, with its share of any added or missing atoms. Energies have no zero-point or thermal part, and no surfaces. A cell's framework is the bonds of the cations on Ti's sites, up to 1.3 times each one's mean length. The cell counts as its phase while it keeps most of the ideal framework's bonds, gains few others, and keeps roughly its shape, so it may be tilted, distorted, or rebuilt around a dopant. Coordinations are Hoppe's effective ones. Other compounds of these elements, which weren't tried, may lie lower.", "known_errors": ["These energies have no check against measurements for such oxides.", "No superlattice has a check against measurements.", "In four cases, finer k-meshes moved these energies by up to 1.5 meV per formula unit (6% of that difference), and HSE06's by up to 4 meV (1% of that one).", "The learned potential slightly favours polar forms. Of the first 135 cells that were searched again from another seed, two ended lower, by 1 and 4 meV per formula unit. "], "a_formula_unit_could_split_into": {"perovskite CaTiO₃": 0.5, "perovskite CaZrO₃": 0.5}, "its energy over the compounds into which it could split, in meV per formula unit": {"r²SCAN+rVV10": 77.2, "PBEsol": 68.5, "LDA": 76.8, "HSE06": 74.5, "methods_agree_on_the_sign": "yes"}, "each_phase_in_r²SCAN+rVV10": {"perovskite": {"space_group": "P2_1", "a_b_c_A": [3.909, 3.919, 3.907], "volume_per_formula_unit_A3": 59.82, "mean_bond_A_and_coordination": {"Ca": [2.45, 6.9], "Ti": [1.954, 5.5], "Zr": [2.08, 6.0]}, "framework's_bonds": {"ideal": 48, "lost": 0, "new": 0}, "largest_shift_from_an_ideal_site_A": 0.7, "HSE06_gap_eV": 4.28}, "perovskite CaTiO₃": {"space_group": "Pnma", "a_b_c_A": [3.813, 3.813, 3.802], "volume_per_formula_unit_A3": 55.25, "mean_bond_A_and_coordination": {"Ca": [2.462, 7.7], "Ti": [1.953, 6.0]}, "framework's_bonds": {"ideal": 24, "lost": 0, "new": 0}, "largest_shift_from_an_ideal_site_A": 0.44, "HSE06_gap_eV": 3.97}, "perovskite CaZrO₃": {"space_group": "Pnma", "a_b_c_A": [4.003, 4.003, 3.995], "volume_per_formula_unit_A3": 63.97, "mean_bond_A_and_coordination": {"Ca": [2.438, 6.3], "Zr": [2.098, 6.0]}, "framework's_bonds": {"ideal": 24, "lost": 0, "new": 0}, "largest_shift_from_an_ideal_site_A": 0.65, "HSE06_gap_eV": 5.68}}, "run_times": ["a search with the learned potential PET-MAD, 3 runs (20 to 40 atoms): 64 to 137 s each on 16 vCPUs (AMD EPYC, Intel Xeon).", "PBEsol relaxation in VASP, 6 runs (40 atoms): 276 to 941 s each on 32 vCPUs (AMD EPYC, Intel Xeon).", "PBEsol forces on displaced atoms in VASP, 7 runs (40 atoms): 1,086 to 2,579 s each on 32 vCPUs (AMD EPYC, Intel Xeon).", "r²SCAN+rVV10 relaxation in VASP (40 atoms): 2,019 s on 32 vCPUs (Intel Xeon).", "PBEsol permittivity and Born charges by perturbation theory in VASP, 2 runs (40 atoms): 1,884 to 2,758 s each on 32 vCPUs (Intel Xeon).", "r²SCAN+rVV10 forces on displaced atoms in VASP, 5 runs (40 atoms): 1,009 to 1,719 s each on 32 vCPUs (AMD EPYC, Intel Xeon).", "r²SCAN+rVV10 relaxation under constant forces in VASP (40 atoms): 1,541 s on 32 vCPUs (AMD EPYC).", "PBEsol relaxation under constant forces in VASP (40 atoms): 283 s on 32 vCPUs (Intel Xeon).", "LDA relaxation in VASP (40 atoms): 302 s on 32 vCPUs (AMD EPYC).", "LDA forces on displaced atoms in VASP, 9 runs (40 atoms): 263 to 2,178 s each on 32 vCPUs (AMD EPYC, Intel Xeon).", "LDA permittivity and Born charges by perturbation theory in VASP (40 atoms): 2,558 s on 32 vCPUs (AMD EPYC).", "LDA relaxation under constant forces in VASP, 2 runs (40 atoms): 353 to 439 s each on 32 vCPUs (AMD EPYC).", "r²SCAN+rVV10 levels on a fine mesh in VASP (40 atoms): 814 s on 32 vCPUs (Intel Xeon).", "PBEsol levels on a fine mesh in VASP, 2 runs (40 atoms): 566 to 586 s each on 32 vCPUs (AMD EPYC).", "LDA levels on a fine mesh in VASP (40 atoms): 356 s on 32 vCPUs (Intel Xeon).", "HSE06 single point in VASP, 3 runs (20 to 40 atoms): 455 to 1,063 s each on 32 vCPUs (AMD EPYC, Intel Xeon).", "dielectric-dependent hybrid single point in VASP (40 atoms): 907 s on 32 vCPUs (Intel Xeon).", "PBEsol relaxation in VASP, 4 runs (20 atoms): 86 to 145 s each on 16 vCPUs (AMD EPYC, Intel Xeon).", "PBEsol forces on displaced atoms in VASP, 4 runs (20 atoms): 560 to 636 s each on 16 vCPUs (AMD EPYC).", "r²SCAN+rVV10 relaxation in VASP, 2 runs (20 atoms): 630 to 686 s each on 16 vCPUs (AMD EPYC).", "PBEsol permittivity and Born charges by perturbation theory in VASP, 2 runs (20 atoms): 764 to 872 s each on 16 vCPUs (AMD EPYC).", "r²SCAN+rVV10 forces on displaced atoms in VASP, 5 runs (20 atoms): 498 to 1,066 s each on 16 vCPUs (AMD EPYC, Intel Xeon).", "LDA relaxation in VASP, 2 runs (20 atoms): 141 to 154 s each on 16 vCPUs (AMD EPYC).", "LDA forces on displaced atoms in VASP, 3 runs (20 atoms): 151 to 623 s each on 16 vCPUs (AMD EPYC).", "PBEsol levels on a fine mesh in VASP, 2 runs (20 atoms): 107 to 126 s each on 16 vCPUs (AMD EPYC, Intel Xeon)."]}